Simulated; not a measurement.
{"series": "Local modes of B_Si–C_i in silicon, by charge", "what_changes": "the charge", "about": "These values are gathered from the members' own records, and the series may have further members that aren't given here. A pair of members is compared in the methods that have both. The methods disagree on it if two put it in opposite orders, each by more than any stated margin, and it's otherwise too close to tell if one is within that margin. Signs are counted likewise. A percentage is null where the mean size is within the margin. Agreement between methods doesn't show that they're right.", "quantities": [{"quantity": "the harmonic wavenumber of the highest local vibrational mode of the defect's light atoms and their neighbours, in cm⁻¹", "methods_and_checks": ["Plane-wave PAW DFT in VASP, by finite displacements, in cells of 64 to 224 sites. Each method relaxes the defect itself, on one fixed lattice. A mode counts as local only outside the host's phonon bands, so a defect with none may still vibrate faster than one whose mode lies in a gap between them. Another method's value is for the mode that is highest in r²SCAN, though it may not be that method's own highest. It's r²SCAN's value times their ratio, which may be from a smaller cell or fewer k-points. A small v is a vacancy. For modes of heavier atoms, r²SCAN passed a check against 45 measured lines in semiconductors, with none in an oxide. It found no mode for one. Its harmonic values of the rest were 2.0% off on average and 9% at worst, and its changes between defects in one host were 8% off, with the right sign in 269 of the 270 that were over 3%. HSE06 was about 2% off, and PBEsol and RPBE 3 to 4% too low."], "members": [{"member": "0", "note": "In r²SCAN it lies 124% above the host's phonon bands. The light atom with the largest share is B (50%), which is nearest to C at 1.47 Å and Si at 2.04 Å.", "r²SCAN": 1161.0, "HSE06": 1174.0, "PBEsol": 1148.0, "RPBE": 1144.0}, {"member": "+1", "note": "In r²SCAN it lies 172% above the host's phonon bands. The light atom with the largest share is B (60%), which is nearest to C at 1.42 Å and Si at 1.91 Å. Its form may be metastable in r²SCAN.", "r²SCAN": 1411.0, "HSE06": 1424.0, "PBEsol": 1357.0, "RPBE": 1368.0}], "agreement": {"margin": 10.0, "all methods": {"on_each_member's_sign": {"agree": 2, "disagree": 0}, "on_each_pair's_order": {"agree": 1, "disagree": 0}}, "HSE06 against r²SCAN": {"on_each_member's_sign": {"agree": 2, "disagree": 0}, "on_each_pair's_order": {"agree": 1, "disagree": 0}, "mean_difference": 13.0, "mean_absolute_difference_as_percent_of_the_mean_size": 1.0, "mean_absolute_difference_in_changes_between_members_as_percent_of_their_mean_size": 0.0}, "PBEsol against r²SCAN": {"on_each_member's_sign": {"agree": 2, "disagree": 0}, "on_each_pair's_order": {"agree": 1, "disagree": 0}, "mean_difference": -33.5, "mean_absolute_difference_as_percent_of_the_mean_size": 2.6, "mean_absolute_difference_in_changes_between_members_as_percent_of_their_mean_size": 16.4}, "RPBE against r²SCAN": {"on_each_member's_sign": {"agree": 2, "disagree": 0}, "on_each_pair's_order": {"agree": 1, "disagree": 0}, "mean_difference": -30.0, "mean_absolute_difference_as_percent_of_the_mean_size": 2.3, "mean_absolute_difference_in_changes_between_members_as_percent_of_their_mean_size": 10.4}}}]}